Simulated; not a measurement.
{"title": "P dissolved in TaC, between its sites and at its vacancies", "series": ["Light impurities in TaC, at C vacancies", "Light impurities in TaC, at Ta vacancies", "Light impurities in TaC, between the sites", "P in conducting carbides, at vacancies", "P in conducting carbides, between the sites"], "method": "Plane-wave PAW DFT in VASP 6.6.1, in a neutral periodic cell of the ideal crystal, of fixed size, with no spin–orbit coupling. The supercells have no spin, though PBEsol tested the guest's main structures for a moment. The learned potentials PET-OMat-S 1.0 and PET-MAD-S 1.6 proposed structures and shaped the optimiser's steps, and give none of the values. r²SCAN relaxed them with quicker settings: a coarse 2×2×2 k-mesh, a smearing of 0.2 eV, a cutoff of 400 eV, and softer PAW datasets, some with fewer semicore shells. Those also gave the guest's force constants, by central differences with the host held still. Its final energies are single points at 500 eV, with the recommended or harder datasets, on a 5×5×5 mesh in the coarse mesh's density (Harris's energy), extrapolated from a smearing of 0.1 eV to none. For those each structure was given any symmetry that it had within 0.1 Å, and stretched to those datasets' lattice, which was relaxed at 800 eV. r²SCAN+rVV10, PBEsol and RPBE gave single points at those structures on the coarse mesh, stretched to each one's own lattice (for r²SCAN+rVV10 only to first order, by the pressure), and take r²SCAN's correction for the mesh and its force constants. Each relaxed its own gases and elements.", "search": "Each potential relaxed the guest from starts all over the crystal and within 2.8 Å of each vacancy, and shook the lowest forms. Forms with a neighbour of another element in the vacancy, and the guest at that neighbour's site, were also sought. r²SCAN screened the unlike low ones by single points, and relaxed the likeliest. A lower form can be missed, and the guest meets no other defect or guest. Twenty random cases were searched again, harder and from another seed but with the same potentials. They gave no lower interstitial, and one trap that was 0.04 eV lower. ", "definitions": "A solution energy is that of putting one guest atom in the crystal, in the lowest form found, and is positive where that costs energy. It's static unless it has the zero-point energies, of the guest and the gas alone. At a vacancy the guest may take the empty site or lie beside it, and the removed atom joins its own pure element (diamond; body-centred cubic Ta), so those energies are lower in a crystal that is poor in that element, and the sites are not for one equilibrium. A binding energy is that gained when an interstitial guest meets a vacancy that is already there. A solubility is the guests per host atom in equilibrium with 1 bar of each named gas, for an ideal gas and guests that don't meet. Above about −2 it only says how far the guest's activity must fall for the solution to be dilute, and any compound that the guest forms with the host would cap it. Values at a temperature count the guest's own harmonic vibrations and its equivalent places, but not the host's vibrations, expansion, melting or changes of phase, which can be worth a decade or two. A relaxation volume is the defect's swelling of the crystal at a fixed shape: the rise in the cell's pressure times its volume, over the bulk modulus for an even scaling of the perfect crystal. A free crystal's can differ much where the crystal is anisotropic or its atoms shift under pressure, and a small one even in sign. The strain energy is roughly what the even swelling would release, and hasn't been taken off.", "known_errors": "We found no sound measurement for this sort of guest and host, so these values are unchecked. In tests, a still finer mesh moved solution and binding energies by up to 0.07 eV (6%) in eight cases, harder datasets at 600 eV by up to 0.04 eV (1%) in six, and a self-consistent density moved five solution energies by up to 0.03 eV (1%). Seventeen metals' vacancies were within 3% of a second program's. The fine mesh's own correction can be 0.6 eV (20 to 60%), so the other methods, which borrow it, aren't wholly independent. The cell's size wasn't tested. Relaxation volumes come from the coarse mesh, and were up to 12% off for five interstitials, and probably about 20% for copper's vacancy, though one doubtful test gave 50%.", "doubts": ["Some of these results are doubtful; see the notes after them."], "host": {"name": "TaC", "structure": "rock salt", "space_group": "Fm-3m (225)", "r²SCAN lattice constants, Å": [4.467, 4.467, 4.467], "r²SCAN bulk modulus, under a uniform stretch with no relaxation, GPa": 339, "supercell": "128 sites, about 13 Å or more from their images", "formation energy, eV per atom": {"r²SCAN": -0.72, "r²SCAN+rVV10": -0.72, "PBEsol": -0.67, "RPBE": -0.64}, "r²SCAN mean Bader charges, e": {"Ta": 1.94, "C": -1.94}}, "forms": {"as an interstitial": {"solution energy, eV": {"from P₂ gas": {"static": {"r²SCAN": 6.19, "r²SCAN+rVV10": 6.06, "PBEsol": 5.83, "RPBE": 6.24}, "with zero-point energies": {"r²SCAN": 6.25, "r²SCAN+rVV10": 6.11, "PBEsol": 5.89, "RPBE": 6.29}}, "from PH₃, leaving H₂": {"static": {"r²SCAN": 7.17, "r²SCAN+rVV10": 7.03, "PBEsol": 6.9, "RPBE": 7.04}, "with zero-point energies": {"r²SCAN": 7.01, "r²SCAN+rVV10": 6.88, "PBEsol": 6.75, "RPBE": 6.89}}}, "agreement": "r²SCAN, r²SCAN+rVV10, PBEsol and RPBE put the static solution energy from P₂ gas from 5.83 to 6.24 eV, a spread of 7% of r²SCAN's value.", "log₁₀ of the solubility in this form": {"under P₂": {"100 °C": {"r²SCAN": -88.2, "r²SCAN+rVV10": -86.3, "PBEsol": -83.3, "RPBE": -88.8}, "400 °C": {"r²SCAN": -50.6, "r²SCAN+rVV10": -49.6, "PBEsol": -47.9, "RPBE": -51.0}, "800 °C": {"r²SCAN": -33.2, "r²SCAN+rVV10": -32.6, "PBEsol": -31.5, "RPBE": -33.4}}, "under PH₃ and H₂": {"100 °C": {"r²SCAN": -94.5, "r²SCAN+rVV10": -92.7, "PBEsol": -91.0, "RPBE": -92.9}, "400 °C": {"r²SCAN": -51.7, "r²SCAN+rVV10": -50.7, "PBEsol": -49.8, "RPBE": -50.9}, "800 °C": {"r²SCAN": -31.8, "r²SCAN+rVV10": -31.1, "PBEsol": -30.5, "RPBE": -31.2}}}, "r²SCAN's lowest form": {"form": "The guest is on a site of C, 0.21 Å from its centre. An atom of C (1.8 Å from the guest) lies off the sites, or shares one.", "guest's nearest atoms' distances, Å": {"C": [1.82]}, "guest's Bader charge, e": -0.72, "guest's Bader volume, Å³": 13.8, "quanta of the guest's vibrations, meV": [51, 56, 57], "relaxation volume, Å³": 18.5, "strain energy of the fixed cell, eV": 0.25, "atoms around the guest (x y z from it, Å)": "C -1.26 0.41 1.26; Ta -2.39 -0.08 -0.41; Ta 0.41 -0.08 2.39; Ta 0.17 -2.42 -0.17; Ta 0.22 2.43 -0.22; Ta 0.16 -0.04 -2.46; Ta 2.46 -0.04 -0.16; C -2.16 -0.16 2.16; C -2.11 -2.27 -0.15; C 0.15 -2.27 2.11; C 0.23 2.26 2.12; C -2.12 2.26 -0.23; C 2.47 -0.04 2.12; C -2.12 -0.04 -2.47; C 2.40 2.20 -0.14; C 0.14 2.20 -2.40; C 0.14 -2.27 -2.38; C 2.38 -2.27 -0.14; C 2.38 -0.03 -2.38"}}, "at the C vacancy": {"lone vacancy's formation energy, eV": {"r²SCAN": 0.55, "r²SCAN+rVV10": 0.61, "PBEsol": 0.39, "RPBE": 0.38}, "solution energy, with the making of the vacancy, eV": {"from P₂ gas": {"static": {"r²SCAN": 1.22, "r²SCAN+rVV10": 1.06, "PBEsol": 0.95, "RPBE": 1.49}, "with zero-point energies": {"r²SCAN": 1.28, "r²SCAN+rVV10": 1.11, "PBEsol": 1.01, "RPBE": 1.55}}, "from PH₃, leaving H₂": {"static": {"r²SCAN": 2.19, "r²SCAN+rVV10": 2.03, "PBEsol": 2.02, "RPBE": 2.3}, "with zero-point energies": {"r²SCAN": 2.04, "r²SCAN+rVV10": 1.87, "PBEsol": 1.87, "RPBE": 2.15}}}, "binding energy, eV": {"static": {"r²SCAN": 5.52, "r²SCAN+rVV10": 5.61, "PBEsol": 5.27, "RPBE": 5.12}, "with zero-point energies": {"r²SCAN": 5.52, "r²SCAN+rVV10": 5.61, "PBEsol": 5.27, "RPBE": 5.12}}, "agreement": "r²SCAN, r²SCAN+rVV10, PBEsol and RPBE put the static binding energy from 5.12 to 5.61 eV, a spread of 9% of r²SCAN's value.", "log₁₀ of the vacancies per host atom that would trap half of the guests": {"100 °C": {"r²SCAN": -73.5, "r²SCAN+rVV10": -74.7, "PBEsol": -70.1, "RPBE": -68.1}, "400 °C": {"r²SCAN": -40.3, "r²SCAN+rVV10": -41.0, "PBEsol": -38.4, "RPBE": -37.2}, "800 °C": {"r²SCAN": -24.8, "r²SCAN+rVV10": -25.3, "PBEsol": -23.7, "RPBE": -23.0}}, "in r²SCAN": {"form": "The guest is on a site of C, 0.0 Å from its centre.", "guest's nearest atoms' distances, Å": {"Ta": [2.42, 2.42, 2.42, 2.42, 2.42, 2.42]}, "guest's Bader charge, e": -1.41, "guest's Bader volume, Å³": 15.9, "quanta of the guest's vibrations, meV": [55, 55, 55], "relaxation volume, Å³": 10.2, "strain energy of the fixed cell, eV": 0.08, "atoms around the guest (x y z from it, Å)": "Ta -2.42 0.00 0.00; Ta 0.00 -2.42 0.00; Ta 0.00 0.00 2.42; Ta 0.00 0.00 -2.42; Ta 0.00 2.42 0.00; Ta 2.42 0.00 0.00; C 0.00 2.24 2.24; C 0.00 -2.24 -2.24; C 2.24 0.00 2.24; C 2.24 -2.24 0.00; C -2.24 0.00 -2.24; C -2.24 2.24 0.00; C 2.24 2.24 0.00; C 2.24 0.00 -2.24; C 0.00 2.24 -2.24; C -2.24 -2.24 0.00; C -2.24 0.00 2.24; C 0.00 -2.24 2.24"}}, "at the Ta vacancy": {"lone vacancy's formation energy, eV": {"r²SCAN": 3.35, "r²SCAN+rVV10": 3.57, "PBEsol": 4.13, "RPBE": 3.33}, "solution energy, with the making of the vacancy, eV": {"from P₂ gas": {"static": {"r²SCAN": 3.68, "r²SCAN+rVV10": 3.54, "PBEsol": 3.27, "RPBE": 3.73}, "with zero-point energies": {"r²SCAN": 3.72, "r²SCAN+rVV10": 3.57, "PBEsol": 3.3, "RPBE": 3.77}}, "from PH₃, leaving H₂": {"static": {"r²SCAN": 4.66, "r²SCAN+rVV10": 4.51, "PBEsol": 4.34, "RPBE": 4.54}, "with zero-point energies": {"r²SCAN": 4.48, "r²SCAN+rVV10": 4.33, "PBEsol": 4.16, "RPBE": 4.37}}}, "binding energy, eV": {"static": {"r²SCAN": 5.86, "r²SCAN+rVV10": 6.09, "PBEsol": 6.69, "RPBE": 5.84}, "with zero-point energies": {"r²SCAN": 5.88, "r²SCAN+rVV10": 6.11, "PBEsol": 6.72, "RPBE": 5.86}}, "agreement": "r²SCAN, r²SCAN+rVV10, PBEsol and RPBE put the static binding energy from 5.84 to 6.69 eV, a spread of 15% of r²SCAN's value.", "log₁₀ of the vacancies per host atom that would trap half of the guests": {"100 °C": {"r²SCAN": -79.5, "r²SCAN+rVV10": -82.5, "PBEsol": -90.7, "RPBE": -79.1}, "400 °C": {"r²SCAN": -44.1, "r²SCAN+rVV10": -45.8, "PBEsol": -50.4, "RPBE": -44.0}, "800 °C": {"r²SCAN": -27.8, "r²SCAN+rVV10": -28.8, "PBEsol": -31.7, "RPBE": -27.7}}, "in r²SCAN": {"form": "The guest is on a site of Ta, 0.44 Å from its centre.", "guest's nearest atoms' distances, Å": {"C": [1.85, 1.85, 1.85]}, "guest's Bader charge, e": 1.52, "guest's Bader volume, Å³": 8.8, "quanta of the guest's vibrations, meV": [36, 42, 42], "relaxation volume, Å³": -0.5, "strain energy of the fixed cell, eV": 0.0, "atoms around the guest (x y z from it, Å)": "C 1.82 0.24 -0.24; C -0.24 0.24 1.82; C -0.24 -1.82 -0.24; C -0.25 2.49 -0.25; C -0.25 0.25 -2.49; C -2.49 0.25 -0.25; Ta 2.03 0.25 2.03; Ta 2.03 -2.03 -0.25; Ta -0.25 -2.03 2.03; Ta -0.26 2.54 1.95; Ta -0.26 -1.95 -2.54; Ta 1.95 2.54 -0.26; Ta 1.95 0.26 -2.54; Ta -2.54 -1.95 -0.26; Ta -2.54 0.26 1.95; C 1.98 -1.98 1.98; Ta -2.46 0.26 -2.46; Ta -2.46 2.46 -0.26; Ta -0.26 2.46 -2.46"}}}, "notes_on_the_results": {"doubts": ["The fixed cell holds 0.25 eV of strain with the lowest interstitial, and in a larger one its energy would probably be lower by half of that or more."]}, "run_times": ["a perfect crystal, relaxed in r²SCAN in VASP, 4 runs (1 to 2 atoms): 60 to 200 s each on 32 vCPUs (AMD EPYC).", "a perfect crystal, relaxed in PBEsol in VASP, 3 runs (1 to 2 atoms): 45 to 65 s each on 32 vCPUs (AMD EPYC, Intel Xeon).", "a perfect crystal, relaxed in RPBE in VASP, 3 runs (1 to 2 atoms): 35 to 79 s each on 32 vCPUs (AMD EPYC, Intel Xeon).", "a perfect crystal, relaxed in r²SCAN+rVV10 in VASP, 3 runs (1 to 2 atoms): 43 to 73 s each on 32 vCPUs (AMD EPYC).", "a reference gas, relaxed in r²SCAN in VASP, with its vibrations, 3 runs (2 to 4 atoms): 186 to 377 s each on 16 vCPUs (AMD EPYC).", "a reference gas, relaxed in PBEsol in VASP, with its vibrations, 3 runs (2 to 4 atoms): 65 to 195 s each on 16 vCPUs (AMD EPYC, Intel Xeon).", "a reference gas, relaxed in RPBE in VASP, with its vibrations, 3 runs (2 to 4 atoms): 90 to 153 s each on 16 vCPUs (AMD EPYC).", "a reference gas, relaxed in r²SCAN+rVV10 in VASP, with its vibrations, 3 runs (2 to 4 atoms): 446 to 859 s each on 16 vCPUs (AMD EPYC).", "single points in r²SCAN and r²SCAN+rVV10 in VASP, with Bader charges by critic2, and r²SCAN's levels on the fine mesh, 8 runs (127 to 129 atoms): 2,503 to 9,755 s each on 32 vCPUs (AMD EPYC, Intel Xeon).", "a PBEsol single point in VASP, on the coarse mesh, 8 runs (127 to 129 atoms): 715 to 929 s each on 16 vCPUs (AMD EPYC, Intel Xeon).", "a RPBE single point in VASP, on the coarse mesh, 8 runs (127 to 129 atoms): 804 to 1,490 s each on 16 vCPUs (AMD EPYC, Intel Xeon).", "a search for forms and paths with the learned potential PET-OMat-S 1.0, which only proposes structures (129 atoms): 1,112 s on 8 vCPUs (Intel Xeon).", "a search for forms and paths with the learned potential PET-MAD-S 1.6, which only proposes structures (129 atoms): 3,015 s on 8 vCPUs (AMD EPYC).", "the choice of the next runs, with any further paths from the learned potential PET-OMat-S 1.0, 10 runs: 5 to 69 s each on 4 vCPUs (AMD EPYC).", "a r²SCAN single point in VASP, to screen a proposed structure, 41 runs (127 to 129 atoms): 516 to 2,480 s each on 16 vCPUs (AMD EPYC, Intel Xeon).", "a r²SCAN relaxation in VASP, with the guest's force constants, 7 runs (128 to 129 atoms): 1,824 to 4,080 s each on 32 vCPUs (AMD EPYC, Intel Xeon).", "a r²SCAN search for a saddle in VASP, with the guest's force constants and a descent to its ends, 4 runs (129 atoms): 1,878 to 3,584 s each on 32 vCPUs (AMD EPYC, Intel Xeon).", "a r²SCAN search for a saddle in VASP, from an elastic band, with the guest's force constants and a descent to its ends, 2 runs (129 atoms): 8,043 to 13,939 s each on 32 vCPUs (AMD EPYC).", "PBEsol single points in VASP, with and without spin, 4 runs (128 to 129 atoms): 1,496 to 2,971 s each on 16 vCPUs (AMD EPYC).", "a search for single sites' forms with the learned potential PET-MAD-S 1.6, which only proposes structures, 2 runs (127 atoms): 612 to 637 s each on 4 vCPUs (AMD EPYC).", "a search for single sites' forms with the learned potential PET-OMat-S 1.0, which only proposes structures, 2 runs (127 atoms): 419 to 481 s each on 4 vCPUs (AMD EPYC).", "a r²SCAN relaxation in VASP, 2 runs (127 atoms): 1,530 to 2,041 s each on 32 vCPUs (AMD EPYC, Intel Xeon).", "a search for the guest's forms at a vacancy with the learned potential PET-OMat-S 1.0, which only proposes structures, 4 runs (128 atoms): 97 to 212 s each on 8 vCPUs (AMD EPYC, Intel Xeon).", "a search for the guest's forms at a vacancy with the learned potential PET-MAD-S 1.6, which only proposes structures, 2 runs (128 atoms): 178 to 277 s each on 8 vCPUs (AMD EPYC)."]}